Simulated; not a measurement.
{"material": "amorphous Sb₁₀Si₆S₈₄", "family": "chalcogenide glasses", "design": {"Ge": 0, "As": 0, "Sb": 10, "Si": 6, "Ga": 0, "chalcogens": {"S": 100}}, "nominal_atomic_percent": {"Sb": 10, "Si": 6, "S": 84.0}, "method": "One small cell of this glass. Two learned potentials were used, both NEPs fitted to r²SCAN-D3. The second is the first, fitted further with 1,739 structures of Sb with S, Se or Te. The second quenched this cell from the melt, at the density of its own larger glasses. The first's quench, which is also among the runs, only gave the glass's own record its density. r²SCAN-D3 in the DFT code relaxed the atoms without spin, with the volume held, and HSE06 was run on the result. A gap lies between a cell's highest filled and lowest empty levels at Γ. The gap without tail states leaves about four orbitals per hundred atoms out of each band. The formation energy is from the elements' crystals, with no correction. The quench is many orders of magnitude faster than any real melt's, and the glass has no hydrogen or pores, so a deposited film may be denser or lighter. This composition may crystallise or unmix when it is really melted. The potentials' structures are approximate, which can leave the gaps a little too narrow, and the second's haven't been compared with measurements. No glass with Sb and without Ge was compared with measurements.", "check_against_measurements": "None of these values has been checked against measurements.", "atoms_in_the_cell": {"S": 67, "Sb": 8, "Si": 5}, "shows_crystalline_order": false, "formation_energy_ev_per_atom": -0.11, "r2scan_gap_ev": null, "r2scan_gap_without_tail_states_ev": 2.315, "hse06_gap_ev": null, "hse06_gap_without_tail_states_ev": 3.001, "relaxation": {"converged": true, "largest_force_left_ev_per_angstrom": 0.042}, "structure_from_the_learned_potential": {"cubic_cell_side_angstrom": 13.143, "positions_angstrom": {"S": [[11.847, 12.017, 6.122], [7.547, 7.762, 9.714], [3.688, 7.973, 10.532], [0.876, 7.947, 8.402], [0.597, 9.412, 12.195], [8.986, 9.176, 4.574], [1.507, 4.873, 4.575], [12.34, 6.218, 10.484], [11.311, 7.253, 0.299], [4.213, 12.082, 8.793], [0.953, 3.267, 11.898], [1.95, 12.961, 11.527], [12.773, 10.96, 0.107], [1.728, 9.782, 7.997], [2.686, 6.033, 3.347], [3.551, 12.535, 4.567], [11.792, 6.445, 4.005], [9.419, 9.273, 2.554], [1.42, 10.178, 6.007], [8.433, 1.146, 11.636], [9.731, 1.498, 4.282], [5.637, 5.329, 11.924], [2.765, 7.845, 4.045], [7.283, 12.18, 3.991], [6.741, 2.378, 5.89], [10.395, 3.408, 6.961], [12.767, 2.807, 10.444], [9.021, 4.608, 2.393], [7.642, 5.571, 3.481], [7.052, 2.752, 7.901], [2.882, 7.028, 12.191], [9.533, 12.919, 8.566], [10.051, 4.136, 12.332], [11.212, 2.304, 5.446], [5.507, 5.89, 7.957], [11.399, 6.46, 6.018], [0.092, 4.356, 0.275], [9.766, 5.23, 6.253], [12.568, 10.147, 5.612], [2.489, 4.946, 9.612], [12.652, 13.031, 2.73], [7.207, 6.971, 7.855], [9.054, 10.616, 11.293], [2.058, 1.894, 7.816], [1.324, 1.343, 5.978], [12.832, 4.725, 3.647], [9.61, 12.606, 1.144], [6.114, 9.063, 2.736], [7.761, 8.566, 1.58], [5.441, 2.604, 0.575], [5.552, 12.113, 12.168], [3.978, 7.115, 7.27], [5.947, 13.104, 9.197], [8.031, 0.5, 0.36], [5.851, 4.504, 3.418], [4.845, 3.444, 11.943], [5.362, 3.802, 5.249], [5.91, 9.954, 6.042], [4.538, 6.423, 0.096], [5.503, 1.986, 8.944], [0.978, 0.692, 1.542], [10.01, 9.556, 7.788], [8.686, 5.134, 0.34], [2.895, 1.328, 4.692], [2.835, 10.935, 1.134], [3.828, 1.477, 1.079], [12.379, 11.457, 9.519]], "Sb": [[8.0, 10.16, 9.099], [10.429, 12.632, 10.863], [11.64, 8.425, 11.306], [4.864, 12.353, 1.348], [3.586, 11.174, 11.076], [0.669, 3.931, 8.379], [10.858, 1.439, 2.023], [5.713, 12.427, 5.895]], "Si": [[10.956, 11.442, 7.977], [2.668, 6.92, 8.949], [11.75, 5.49, 12.391], [7.104, 10.083, 4.321], [1.363, 12.192, 0.243]]}}, "structure_relaxed_by_dft": {"cubic_cell_side_angstrom": 13.143, "positions_angstrom": {"S": [[12.134, 11.476, 5.714], [7.823, 8.282, 10.175], [4.18, 7.746, 10.825], [1.21, 7.316, 8.876], [12.837, 9.814, 11.658], [9.08, 9.551, 4.882], [1.805, 6.019, 4.559], [11.205, 6.654, 10.72], [11.845, 7.001, 0.853], [4.513, 11.936, 9.005], [0.031, 2.968, 11.108], [2.108, 0.038, 11.573], [12.24, 11.559, 12.625], [1.453, 9.328, 8.403], [2.098, 7.46, 3.017], [3.412, 12.179, 4.719], [11.696, 6.455, 4.151], [10.104, 9.638, 3.073], [1.657, 9.539, 6.379], [8.178, 1.656, 11.604], [9.852, 0.837, 4.676], [4.923, 4.6, 12.512], [3.893, 8.152, 3.233], [7.076, 12.408, 3.843], [6.096, 2.184, 5.656], [10.224, 3.262, 6.889], [12.626, 3.674, 9.274], [8.798, 4.801, 2.392], [7.092, 5.651, 3.01], [6.927, 2.461, 7.506], [2.897, 7.232, 12.355], [9.736, 12.912, 7.957], [10.3, 3.95, 12.79], [11.257, 2.076, 5.583], [6.129, 6.112, 8.176], [10.92, 6.37, 6.038], [0.495, 4.584, 12.34], [9.447, 4.925, 5.971], [12.91, 9.566, 5.571], [3.08, 4.628, 9.604], [12.666, 0.213, 2.762], [7.749, 7.286, 8.346], [9.263, 11.308, 11.109], [2.395, 1.643, 8.132], [1.33, 0.728, 6.626], [0.105, 5.096, 3.935], [9.616, 13.098, 0.96], [7.086, 9.494, 2.065], [8.876, 8.406, 2.01], [5.0, 1.486, 13.137], [5.24, 11.241, 12.467], [4.429, 7.186, 7.49], [5.993, 0.102, 9.694], [7.996, 1.097, 0.329], [5.558, 4.179, 3.104], [3.747, 2.862, 12.312], [5.013, 3.899, 5.023], [5.799, 9.813, 5.539], [4.074, 6.054, 0.482], [5.632, 2.021, 9.069], [0.589, 1.025, 1.169], [10.531, 9.53, 8.174], [8.646, 4.98, 0.246], [2.469, 0.854, 4.92], [1.939, 10.82, 1.127], [4.31, 0.83, 1.814], [12.713, 12.14, 9.136]], "Sb": [[8.375, 10.448, 8.986], [10.749, 13.135, 10.318], [10.802, 8.519, 12.255], [4.3, 11.472, 1.579], [3.286, 11.068, 11.027], [1.524, 3.914, 7.842], [10.665, 1.605, 2.474], [5.628, 12.269, 5.868]], "Si": [[11.304, 11.462, 7.722], [3.235, 6.703, 9.195], [11.739, 5.565, 12.471], [7.249, 10.313, 4.074], [1.025, 12.399, 0.056]]}}, "notes_on_the_results": {"why_null": "Values of r2scan_gap_ev and hse06_gap_ev that aren't known to be sound are left out."}, "run_times": ["the first learned potential's quench at 0.5 K/ps in LAMMPS, 4 melts to a run, 4 runs (400 atoms): 4,806 to 5,926 s each on 4 vCPUs (AMD EPYC).", "the second learned potential's quench at 0.5 K/ps in LAMMPS, 16 melts to a run: 6,597 s on 16 vCPUs (AMD EPYC).", "the second learned potential's quench of small cells in LAMMPS, 6 cells to a run: 125 s on 8 vCPUs (Intel Xeon).", "r²SCAN-D3 relaxation of the atoms in the DFT code, 6 cells to a run: 277 s on 16 vCPUs (AMD EPYC).", "HSE06 single point, 6 cells to a run: 235 s on 16 vCPUs (Intel Xeon).", "r²SCAN-D3 single point, 6 cells to a run: 40 s on 16 vCPUs (Intel Xeon)."]}